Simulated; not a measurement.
{"reaction": "Hf(MeCp)2(CH3)2 + cyclo[NHSiH2NHSiH2] → Hf(cyclo[NSiH2NHSiH2])(MeCp)2(CH3) + CH4", "site": "cyclo[NHSiH2NHSiH2] stands for a silazane ring of two Si. The surface is silicon nitride.", "what": "Exchange. It breaks Hf–C and H–N, and makes Hf–N and H–C.", "abbreviations": {"MeCp": "methylcyclopentadienyl, C6H7"}, "about": "In area-selective deposition, unwanted growth often starts at a few sites or flaws of the surface that should stay bare. This is one first reaction at such a site, of a precursor, a fragment of one, an inhibitor, a co-reactant or a by-product. The second reactant is a small molecule that stands for one site of a surface, and its other groups only cap the bonds that would go on into the solid. It's free in the gas, so it lacks the solid's stiffness, crowding and neighbouring sites, and a cap that bends round and binds can set a value or a trend. Each molecule is taken as a monomer, though some dimerise, as many of Al's do. The entropies and rates are those of two free molecules, so they don't give a chance of sticking to a surface. The reaction was listed by rule, so the same pair may react faster in another way, and its molecules may never have been made. A complex may be held by a cap, and needn't be the lowest. Formulas show which atoms were joined at the start, and no multiple bonds.", "method": {"program": "PySCF 2.15.1, in Gaussian basis sets with density fitting. Elements beyond Kr have scalar-relativistic core potentials, and lighter ones no relativity.", "search": "The learned potential OrbMol-v2 searched each molecule's shapes, conformers and spins. It sought the path from random guesses with the bonds half made, and by drawing the free molecules together, and followed each saddle down on both sides. Isomers of one complex are taken to interconvert freely.", "structures": "The lowest few forms of each molecule and the lowest path's saddles were relaxed in ωB97X-D3(BJ), in def2-TZVP with def2-SVP on C and H. So were that path's intermediates, and the reactants' complex and the deepest one where the potential binds them by over 34 kJ/mol, in one whole spin. That functional also gave the harmonic vibrations (by finite differences), the dipoles, the Mayer bond orders and the Hirshfeld charges, whose free atoms are spherical, spin-restricted Hartree–Fock ones.", "energies": "Single points on those structures in def2-TZVPD, with no counterpoise correction. ωB97M-V is the main method, and each molecule has the spin that is lowest in it. Open shells are unrestricted, and so is a singlet saddle, pair's complex or molecule with a partly filled d shell, where ωB97X-D3(BJ) finds that lower. Those states were tested for stability only in that functional, from which the others start. The d⁰ molecules of Cr, Ru and Os were tested too, unless a doubt says otherwise, but are taken as open shells only where all four functionals prefer that by 8 kJ/mol or more, since exact exchange favours it. Other singlet molecules are restricted and untested. r²SCAN has no exact exchange, and usually puts barriers too low. Spin–orbit coupling is left out, but for the levels of free O, OH and halogen atoms, which are from separate first-order PBE0 runs in our DFT code.", "thermal_terms": "Ideal gases at 1 bar, of rigid rotors with unscaled harmonic vibrations, each in one conformer. The entropy of modes under about 100 cm⁻¹ is damped by Grimme's formula. All the methods share these terms.", "rates": "Transition-state theory from the free reactants over each saddle, with Eckart's tunnelling. That is in series with their meeting, as hard spheres 5 Å across, and with the products' parting, by detailed balance with such a meeting (or for a single product, with its falling apart at kT/h). They're forward rates, in the limit of high pressure, with any complex in a steady state. An error of 10 kJ/mol changes one eightfold at 300 °C. The shared entropies' error can be tenfold too, and isn't in the spread."}, "known_errors": ["Against measurements on small molecules, ωB97M-V missed three of our five marks. Its reaction enthalpies are off by 7 kJ/mol on average (8%) in 27 cases with no transition metal, which passed, and by 20 (24%) in 14 with one, which missed. Its 16 rates of abstraction are off threefold on average, which passed. Its 12 other rates are off twentyfold, and their changes between like cases by 106%, which missed. The worst are its only two of transition metals: Ti(NMe2)4 with NH3 is ten million times too slow, for no known reason, and Fe(CO)4 with H2, which changes spin, 20,000 times too fast. Its 20 activation energies are off by 7 kJ/mol (42%), which missed. In that order CCSD(T), which lacks that Ti case, is off by 6%, 16%, elevenfold, eightfold and 21%. Four more cases have no calculated rate. Nearly all the rates are of silanes and germanes, and none is of Mo, W, Ru, Rh or Ir, nor of an exchange between centres, a silylation, an addition to an oxo or a transfer of O.", "In 47 random cases with a rate, most of them small, a separate search from other random starts gave one over ten times higher in 1 (2%), by 300,000 times, and over ten times lower in 2.", "DFT refines only the potential's lowest saddle for a stage, unless that fails. ", "No site's model was checked against a measurement on a surface. So a small difference between two sites may be chance."], "molecules": {"Hf(MeCp)2(CH3)2": {"spin": "singlet", "reacting_bonds": ["Hf–C 2.26 Å, order 1.08"], "charges_e": ["Hf +0.53"], "dipole_D": 1.94, "symmetry_number": 2}, "cyclo[NHSiH2NHSiH2]": {"spin": "singlet", "reacting_bonds": ["H–N 1.00 Å, order 0.96"], "dipole_D": 0.0, "symmetry_number": 4}, "Hf(cyclo[NSiH2NHSiH2])(MeCp)2(CH3)": {"spin": "singlet", "reacting_bonds": ["Hf–N 2.07 Å, order 0.97"], "charges_e": ["Hf +0.56"], "dipole_D": 1.67, "symmetry_number": 1}, "CH4": {"spin": "singlet", "reacting_bonds": ["H–C 1.10 Å, order 1.00"], "dipole_D": 0.0, "symmetry_number": 12}}, "reaction_enthalpy_at_298_K_kJ_mol": {"ωB97M-V": -137.0, "PW6B95-D3(BJ)": -146.1, "PBE0-D3(BJ)": -138.4, "r²SCAN-D4": -138.6, "range": "9.1 kJ/mol, 6% of their mean size", "signs": "agree"}, "of_which_zero_point_kJ_mol": 2.6, "reaction_entropy_at_298_K_J_mol_K": -39.6, "ωB97M-V_reaction_free_energy_at_1_bar_kJ_mol": {"100 °C": -121.4, "200 °C": -116.1, "300 °C": -110.4, "400 °C": -104.5}, "paths": [{"whole_spin": "singlet", "tries": 208, "path": "The lowest found. A lower one may exist.", "stages": [{"saddle_between": "the reactants' complex and the products' complex, by descents on the potential, whose saddle is like this one", "imaginary_mode_cm-1": "1142i", "enthalpy_over_the_free_reactants_at_298_K_kJ_mol": {"ωB97M-V": 49.3, "PW6B95-D3(BJ)": 37.1, "PBE0-D3(BJ)": 37.8, "r²SCAN-D4": 40.4, "range": "12.2 kJ/mol, 30% of their mean size", "signs": "agree"}, "of_which_zero_point_kJ_mol": 2.2, "entropy_at_298_K_J_mol_K": -205.7, "parting": ["Hf–C 2.62 Å, order 0.66", "H–N 1.21 Å, order 0.37"], "forming": ["Hf–N 2.30 Å, order 0.47", "H–C 1.46 Å, order 0.42"], "other_bonds_between_the_two": ["Hf–H 2.14 Å, order 0.23"], "charge_on_the_first_reactants_atoms_e": 0.09, "structure_Å": "Hf 0.00 0.00 0.00; C 0.77 1.03 1.90; H 0.54 0.52 2.86; H 1.86 1.15 1.87; H 0.35 2.04 1.99; C -0.20 0.43 -2.58; H 0.65 0.57 -3.27; H -0.54 -0.60 -2.71; H -1.01 1.10 -2.92; C -1.83 -1.24 2.82; H -2.81 -1.34 3.31; H -1.42 -2.26 2.71; H -1.16 -0.68 3.49; C -1.97 -0.56 1.49; C -2.02 0.84 1.27; H -1.87 1.60 2.04; C -2.26 1.08 -0.10; H -2.35 2.05 -0.58; C -2.40 -0.18 -0.74; H -2.61 -0.34 -1.79; C -2.23 -1.18 0.24; H -2.28 -2.26 0.06; C 2.11 -1.69 2.51; H 1.24 -1.81 3.18; H 2.64 -0.78 2.81; H 2.78 -2.55 2.67; C 1.69 -1.64 1.07; C 2.37 -0.97 0.01; H 3.22 -0.31 0.14; C 1.76 -1.34 -1.21; H 2.06 -0.99 -2.20; C 0.67 -2.19 -0.92; H 0.00 -2.65 -1.65; C 0.64 -2.38 0.49; H -0.06 -3.02 1.03; N 0.87 2.01 -0.72; H 0.43 1.33 -1.62; Si 2.49 2.64 -0.74; H 3.20 2.36 -2.02; H 3.39 2.21 0.36; N 1.84 4.23 -0.56; H 2.24 5.14 -0.42; Si 0.22 3.61 -0.51; H -0.52 3.86 0.75; H -0.68 4.02 -1.63"}]}], "rates": {"°C": [100, 200, 300, 400], "log10_rate_constant_cm3_per_molecule_and_s": {"ωB97M-V": [-23.7, -22.3, -21.4, -20.7], "PW6B95-D3(BJ)": [-22.0, -21.0, -20.3, -19.7], "PBE0-D3(BJ)": [-22.1, -21.1, -20.3, -19.8], "r²SCAN-D4": [-22.5, -21.4, -20.6, -20.0], "range": [1.7, 1.3, 1.1, 1.0]}, "ωB97M-V_log10_chance_per_collision": [-14.2, -12.8, -11.9, -11.2], "ωB97M-V_limited_at_300_°C_by": "a saddle", "ωB97M-V_tunnelling_factor_at_the_highest_saddle": [2.5, 1.7, 1.4, 1.3]}, "doubts": ["Some of these results are doubtful; see the notes after them."], "notes_on_the_results": {"doubts": ["cyclo[NHSiH2NHSiH2] has an imaginary mode, of 164i cm⁻¹, which is counted as real. A lower structure may lie near."]}, "run_times": ["search over shapes, conformers and spins, with the learned potential OrbMol-v2, 2 runs (35 to 40 atoms): 327 to 669 s each on 16 vCPUs (AMD EPYC).", "ωB97X-D3(BJ) relaxations and vibrations, and single points in four functionals, in PySCF (35 atoms): 4,568 s on 16 vCPUs (AMD EPYC).", "search over shapes, conformers and spins, with the learned potential OrbMol-v2, 2 runs (5 to 10 atoms): 9 to 28 s each on 4 vCPUs (AMD EPYC, Intel Xeon).", "ωB97X-D3(BJ) relaxations and vibrations, and single points in four functionals, in PySCF (10 atoms): 187 s on 8 vCPUs (AMD EPYC).", "ωB97X-D3(BJ) relaxations and vibrations, and single points in four functionals, in PySCF (40 atoms): 8,057 s on 32 vCPUs (AMD EPYC).", "ωB97X-D3(BJ) relaxations and vibrations, and single points in four functionals, in PySCF (5 atoms): 15 s on 4 vCPUs (AMD EPYC).", "search for a reaction's path, with the learned potential OrbMol-v2 (45 atoms): 3,291 s on 16 vCPUs (AMD EPYC).", "ωB97X-D3(BJ) saddle search and vibrations, and single points in four functionals, in PySCF (45 atoms): 10,881 s on 32 vCPUs (Intel Xeon).", "search for a reaction's path, with the learned potential OrbMol-v2 (45 atoms): 2,661 s on 32 vCPUs (AMD EPYC)."]}